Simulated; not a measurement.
{"reaction": "Ru(EtCp)2 + AlCl3 → Ru(EtCp)Cl + Al(EtCp)Cl2", "what": "Exchange of ligands in the gas: EtCp on Ru changes places with Cl on the Al of AlCl3.", "abbreviations": {"EtCp": "ethylcyclopentadienyl, C7H9"}, "about": "One reaction of two uncharged molecules in the gas. The first is a precursor for atomic layer or chemical vapour deposition, a fragment of one or the product of its earlier exchanges, and the other a co-reactant, etchant, by-product or radical that it may meet. Such reactions run where doses overlap, and are only analogues of those on a surface. The reaction was listed by rule, so the same pair may react faster in another way, and its molecules may never have been made. Each is taken as a monomer, though some, such as BH3 and many of Al's, dimerise. Formulas show which atoms are joined, and no multiple bonds.", "method": {"program": "PySCF 2.15.1, in Gaussian basis sets with density fitting. Elements beyond Kr have scalar-relativistic core potentials, and lighter ones no relativity.", "search": "The learned potential OrbMol-v2 searched each molecule's shapes, conformers and spins. It sought the path from random guesses with the bonds half made, and by drawing the free molecules together, and followed each saddle down on both sides. Isomers of one complex are taken to interconvert freely.", "structures": "The lowest few forms of each molecule and the lowest path's saddles were relaxed in ωB97X-D3(BJ), in def2-TZVP with def2-SVP on C and H. So were that path's intermediates, and the reactants' complex and the deepest one where the potential binds them by over 34 kJ/mol, in one whole spin. That functional also gave the harmonic vibrations (by finite differences), the dipoles, the Mayer bond orders and the Hirshfeld charges, whose free atoms are spherical, spin-restricted Hartree–Fock ones.", "energies": "Single points on those structures in def2-TZVPD, with no counterpoise correction. ωB97M-V is the main method, and each molecule has the spin that is lowest in it. Open shells are unrestricted, and so is a singlet saddle, pair's complex or molecule with a partly filled d shell, where ωB97X-D3(BJ) finds that lower. Those states were tested for stability only in that functional, from which the others start. The d⁰ molecules of Cr, Ru and Os were tested too, unless a doubt says otherwise, but are taken as open shells only where all four functionals prefer that by 8 kJ/mol or more, since exact exchange favours it. Other singlet molecules are restricted and untested. r²SCAN has no exact exchange, and usually puts barriers too low. Spin–orbit coupling is left out, but for the levels of free O, OH and halogen atoms, which are from separate first-order PBE0 runs in our DFT code.", "thermal_terms": "Ideal gases at 1 bar, of rigid rotors with unscaled harmonic vibrations, each in one conformer. The entropy of modes under about 100 cm⁻¹ is damped by Grimme's formula. All the methods share these terms.", "rates": "Transition-state theory from the free reactants over each saddle, with Eckart's tunnelling. That is in series with their meeting, as hard spheres 5 Å across, and with the products' parting, by detailed balance with such a meeting (or for a single product, with its falling apart at kT/h). They're forward rates, in the limit of high pressure, with any complex in a steady state. An error of 10 kJ/mol changes one eightfold at 300 °C. The shared entropies' error can be tenfold too, and isn't in the spread."}, "known_errors": ["Against measurements on small molecules, ωB97M-V missed three of our five marks. Its reaction enthalpies are off by 7 kJ/mol on average (8%) in 27 cases with no transition metal, which passed, and by 20 (24%) in 14 with one, which missed. Its 16 rates of abstraction are off threefold on average, which passed. Its 12 other rates are off twentyfold, and their changes between like cases by 106%, which missed. The worst are its only two of transition metals: Ti(NMe2)4 with NH3 is ten million times too slow, for no known reason, and Fe(CO)4 with H2, which changes spin, 20,000 times too fast. Its 20 activation energies are off by 7 kJ/mol (42%), which missed. In that order CCSD(T), which lacks that Ti case, is off by 6%, 16%, elevenfold, eightfold and 21%. Four more cases have no calculated rate. Nearly all the rates are of silanes and germanes, and none is of Mo, W, Ru, Rh or Ir, nor of an exchange between centres, a silylation, an addition to an oxo or a transfer of O.", "In 47 random cases with a rate, most of them small, a separate search from other random starts gave one over ten times higher in 1 (2%), by 300,000 times, and over ten times lower in 2.", "DFT refines only the potential's lowest saddle for a stage, unless that fails. "], "molecules": {"Ru(EtCp)2": {"spin": "singlet", "reacting_bonds": ["Ru–C 2.16 Å, order 0.49; summed over that group's 5 donor atoms, 2.42"], "charges_e": ["Ru +0.30"], "dipole_D": 0.2, "symmetry_number": 2}, "AlCl3": {"spin": "singlet", "reacting_bonds": ["Al–Cl 2.07 Å, order 1.27"], "charges_e": ["Al +0.54"], "dipole_D": 0.0, "symmetry_number": 6}, "Ru(EtCp)Cl": {"spin": "singlet", "reacting_bonds": ["Ru–Cl 2.26 Å, order 0.87"], "charges_e": ["Ru +0.32"], "dipole_D": 4.42, "symmetry_number": 1}, "Al(EtCp)Cl2": {"spin": "singlet", "reacting_bonds": ["Al–C 2.18 Å, order 0.49; summed over that group's 5 donor atoms, 2.16"], "charges_e": ["Al +0.45"], "dipole_D": 4.37, "symmetry_number": 1}}, "reaction_enthalpy_at_298_K_kJ_mol": {"ωB97M-V": 239.9, "PW6B95-D3(BJ)": 226.9, "PBE0-D3(BJ)": 230.4, "r²SCAN-D4": 228.1, "range": "13.0 kJ/mol, 6% of their mean size", "signs": "agree"}, "of_which_zero_point_kJ_mol": -1.9, "reaction_entropy_at_298_K_J_mol_K": 47.7, "ωB97M-V_reaction_free_energy_at_1_bar_kJ_mol": {"100 °C": 222.4, "200 °C": 218.2, "300 °C": 214.0, "400 °C": 209.8}, "paths": [{"whole_spin": "singlet", "tries": 100, "path": "The lowest found. A lower one may exist.", "stages": [{"saddle_between": "the reactants' complex and an intermediate with both the old and the new bonds, by descents on the potential, whose saddle is like this one", "imaginary_mode_cm-1": "138i", "enthalpy_over_the_free_reactants_at_298_K_kJ_mol": {"ωB97M-V": 45.3, "PW6B95-D3(BJ)": 39.3, "PBE0-D3(BJ)": 37.4, "r²SCAN-D4": 32.9, "range": "12.4 kJ/mol, 32% of their mean size", "signs": "agree"}, "of_which_zero_point_kJ_mol": 0.3, "entropy_at_298_K_J_mol_K": -179.5, "parting": ["Ru–C 2.15 Å, order 0.49; summed over that group's 5 donor atoms, 1.86", "Al–Cl 2.16 Å, order 0.88"], "forming": ["Ru–Cl 2.89 Å, order 0.22", "Al–C 2.01 Å, order 0.75"], "charge_on_the_first_reactants_atoms_e": 0.37, "structure_Å": "Ru 0.00 0.00 0.00; C 3.77 0.50 -0.57; H 3.81 1.47 -1.10; H 3.21 -0.21 -1.18; H 4.80 0.13 -0.48; C 3.14 0.64 0.82; H 3.18 -0.32 1.35; H 3.71 1.37 1.42; C 1.70 1.10 0.79; C 1.05 1.83 -0.24; H 1.50 2.13 -1.19; C -0.31 2.07 0.16; H -1.06 2.62 -0.40; C -0.48 1.54 1.49; H -1.39 1.57 2.08; C 0.74 0.94 1.86; H 0.93 0.40 2.79; C -3.45 -1.75 1.29; H -2.98 -0.91 1.83; H -3.94 -2.40 2.03; H -4.23 -1.34 0.63; C -2.41 -2.54 0.51; H -2.88 -3.38 -0.04; H -1.70 -3.02 1.19; C -1.63 -1.74 -0.50; C -0.46 -2.27 -1.25; H -0.75 -3.11 -1.92; C 0.02 -1.06 -1.98; H 0.89 -1.05 -2.64; C -0.96 -0.05 -1.92; H -0.97 0.88 -2.50; C -1.96 -0.46 -0.96; H -2.82 0.13 -0.66; Al 0.95 -3.25 -0.21; Cl 1.04 -2.13 1.65; Cl 2.79 -3.14 -1.26; Cl 0.28 -5.23 0.17"}, {"no_barrier": "On the potential the free products can fall together into an intermediate with both the old and the new bonds with no barrier. ωB97X-D3(BJ) single points at 23 places on that approach, from +6 to -208 kJ/mol over those molecules in their lowest spins, show none over 4 kJ/mol, though one between two of them wouldn't show, and that functional and basis tend to bind more than ωB97M-V does."}], "lowest_complexes_found": [{"what": "the reactants' complex", "enthalpy_over_the_free_reactants_at_298_K_kJ_mol": {"ωB97M-V": -73.9, "PW6B95-D3(BJ)": -76.1, "PBE0-D3(BJ)": -77.8, "r²SCAN-D4": -74.3, "range": "3.9 kJ/mol, 5% of their mean size", "signs": "agree"}, "entropy_at_298_K_J_mol_K": -172.8, "parting": ["Ru–C 2.14 Å, order 0.48; summed over that group's 5 donor atoms, 2.24", "Al–Cl 2.10 Å, order 1.17"], "forming": ["Ru–Cl 5.03 Å, order 0.00", "Al–C 2.20 Å, order 0.41; summed over that group's 5 donor atoms, 0.55"], "charge_on_the_first_reactants_atoms_e": 0.32}, {"what": "an intermediate with both the old and the new bonds", "enthalpy_over_the_free_reactants_at_298_K_kJ_mol": {"ωB97M-V": 40.0, "PW6B95-D3(BJ)": 37.7, "PBE0-D3(BJ)": 32.7, "r²SCAN-D4": 28.4, "range": "11.6 kJ/mol, 33% of their mean size", "signs": "agree"}, "entropy_at_298_K_J_mol_K": -174.0, "parting": ["Ru–C 2.13 Å, order 0.52; summed over that group's 5 donor atoms, 1.81", "Al–Cl 2.21 Å, order 0.74"], "forming": ["Ru–Cl 2.50 Å, order 0.45", "Al–C 1.97 Å, order 0.84; summed over that group's 5 donor atoms, 0.87"], "charge_on_the_first_reactants_atoms_e": 0.31}]}], "rates": {"°C": [100, 200, 300, 400], "log10_rate_constant_cm3_per_molecule_and_s": {"ωB97M-V": [-40.8, -33.7, -29.1, -25.8], "PW6B95-D3(BJ)": [-39.0, -32.3, -27.9, -24.8], "PBE0-D3(BJ)": [-39.5, -32.7, -28.2, -25.1], "r²SCAN-D4": [-39.2, -32.4, -28.0, -24.9], "range": [1.8, 1.4, 1.2, 1.0]}, "ωB97M-V_log10_chance_per_collision": [-31.2, -24.1, -19.5, -16.3], "ωB97M-V_limited_at_300_°C_by": "the products' parting, so this is only a ceiling, and the need to line up can make the real rate far lower", "ωB97M-V_tunnelling_factor_at_the_highest_saddle": [1.0, 1.0, 1.0, 1.0]}, "run_times": ["search over shapes, conformers and spins, with the learned potential OrbMol-v2 (33 atoms): 310 s on 16 vCPUs (AMD EPYC).", "ωB97X-D3(BJ) relaxations and vibrations, and single points in four functionals, in PySCF, 2 runs (18 to 33 atoms): 2,545 to 4,807 s each on 16 vCPUs (AMD EPYC, Intel Xeon).", "search over shapes, conformers and spins, with the learned potential OrbMol-v2, 3 runs (4 to 19 atoms): 13 to 132 s each on 4 vCPUs (AMD EPYC, Intel Xeon).", "ωB97X-D3(BJ) relaxations and vibrations, and single points in four functionals, in PySCF (4 atoms): 68 s on 4 vCPUs (AMD EPYC).", "ωB97X-D3(BJ) relaxations and vibrations, and single points in four functionals, in PySCF (19 atoms): 1,912 s on 8 vCPUs (AMD EPYC).", "search for a reaction's path, with the learned potential OrbMol-v2 (37 atoms): 2,399 s on 16 vCPUs (AMD EPYC).", "ωB97X-D3(BJ) saddle search and vibrations, and single points in four functionals, in PySCF (37 atoms): 7,868 s on 32 vCPUs (AMD EPYC).", "ωB97X-D3(BJ) single points along a path, in PySCF (37 atoms): 3,639 s on 32 vCPUs (Intel Xeon).", "ωB97X-D3(BJ) relaxation of a complex, its vibrations, and single points in four functionals, in PySCF, 2 runs (37 atoms): 7,631 to 10,260 s each on 32 vCPUs (AMD EPYC)."]}